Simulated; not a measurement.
{"formula": "SrS4O13", "space_group": "C2/c", "property": "elastic stiffness", "method": {"name": "r²SCAN, from the stresses under strains of about 1% with the atoms relaxed, at 0 K", "program": "dft", "known_error": "In our tests of r²SCAN on semiconductors and insulators without moments, the bulk modulus was typically 6% from the measured one (167 crystals), and the shear modulus 4%, mostly too high (57)."}, "notes": ["The constants are the independent ones, in Voigt's notation, with x along a and y in the plane of a and b.", "The first three moduli are a polycrystal's, as Hill's means of Reuss's and Voigt's bounds, and they give the sound speeds and the Debye temperature. The hydrostatic bulk modulus is a single crystal's, in the limit of zero pressure. The minimum conductivity is Cahill's estimate of what vibrations alone would carry in the same solid fully disordered, at high temperature, and isn't the crystal's.", "An elastically stable crystal can still have unstable vibrations.", "The remaining notes are on the crystal's structure and ground state.", "The gap in r²SCAN is typically 20 to 30% too narrow, by our tests."], "caution": "Some of these results are doubtful; see the notes after them.", "structure": {"cell": {"a": 9.079, "b": 11.556, "c": 9.392, "beta": 98.34}, "sites": [["Sr", "4e", 0, 0.1926, 0.25], ["S", "8f", 0.1006, 0.3307, 0.8845], ["S", "8f", 0.2389, 0.0534, 0.5778], ["O", "4e", 0, 0.6045, 0.25], ["O", "8f", 0.006, 0.2611, 0.9577], ["O", "8f", 0.1254, 0.0072, 0.1388], ["O", "8f", 0.1456, 0.4373, 0.9756], ["O", "8f", 0.1537, 0.3837, 0.3256], ["O", "8f", 0.1987, 0.1017, 0.4371], ["O", "8f", 0.2223, 0.2775, 0.8298]], "relaxed_in": "r²SCAN", "starting_structure": "a guess, made by putting other elements into another crystal's structure, and relaxing or resizing it with learned potentials"}, "values": {"bulk_modulus_GPa": 26.9, "shear_modulus_GPa": 13.1, "young_modulus_GPa": 33.8, "poisson_ratio": 0.29, "elastically_stable": true, "elastic_constants_GPa": {"C11": 43.7, "C12": 15.4, "C13": 29.7, "C22": 37.8, "C23": 26.2, "C33": 41.1, "C44": 13.1, "C55": 25.4, "C66": 24.3, "C15": 13.1, "C25": 6.4, "C35": 10.9, "C46": 4.6}, "density_g_per_cm3": 2.89, "hydrostatic_bulk_modulus_GPa": 24.3, "bulk_modulus_bounds_GPa": [24.3, 29.5], "shear_modulus_bounds_GPa": [10.2, 16.0], "universal_anisotropy_index": 3.1, "bulk_over_shear_modulus": 2.06, "young_moduli_along_x_y_z_GPa": [20.5, 20.5, 13.2], "linear_compressibilities_along_x_y_z_per_TPa": [19.4, 20.0, 1.77], "longitudinal_sound_speed_km_per_s": 3.92, "transverse_sound_speed_km_per_s": 2.13, "mean_sound_speed_km_per_s": 2.37, "debye_temperature_K": 297, "minimum_lattice_thermal_conductivity_W_per_m_K": 0.8}, "ground_state": {"method": "r²SCAN", "program": "dft", "energy_above_hull_meV_per_atom": 0, "magnetic_order": "none"}, "notes_on_the_results": {"notes": ["The crystal is so anisotropic that its polycrystal's shear modulus, and what follows from that, is only a rough guide."]}, "run_times": {"this_property": ["r²SCAN relaxation in a fixed cell for the elastic constants, 9 runs (36 atoms, 45 k-points): from 28 s (5 steps) to 66 s (10 steps) on 16 vCPUs (AMD EPYC), summing to 6.6 min."]}}